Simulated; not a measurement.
{"material": "I4₁/amd ZrSiO₄(100) on F-43m BeS(111)B", "family": "junctions of semiconductors and insulators", "design": {"substrate": "BeS", "film": "ZrSiO4", "fit": 1}, "method": "One abrupt interface between two stoichiometric slabs in vacuum, at 0 K, with the film strained to the substrate. Indices are on the axes of each space group's standard setting. Each crystal was relaxed beforehand in r²SCAN+rVV10 in VASP. The learned potential PET-MAD ranked its faces and endings, and with D3 chose the arrangement, and but for magnetic metals and some other magnets set the film's thinning and inner displacements and each slab's far face, which DFT holds as they are. r²SCAN+rVV10 in our DFT code (PAW, 480 eV, dipole correction) relaxed up to 6 Å on each side of the interface, and the same atoms of each slab alone, for up to three pairs of endings. The values are those of the pair with the highest work of separation less the cost of its two cuts, which is the potential's less what the bare slabs gain in DFT. Band edges are those of the unstrained bulk crystals in HSE06, plus any spin–orbit shift from r²SCAN in VASP, lined up by the atoms' potentials in each slab's middle, and followed to the interface along any field there.", "check_against_measurements": {"summary": "The valence offsets were compared with published measurements on 103 pairs, whatever face was measured, and the conduction offsets on 40, many of them derived from measured gaps. They were 0.91 and 0.93 eV off (root mean square). Half of the valence offsets were within 0.38 eV, but 19 missed by over 1 eV, and the worst by 3.9 eV. Sorted afterwards, those with a face that is said to be made neutral by a partly filled plane, or with a warning of a field, did no better than predicting no change, and those with a gap of over 6 eV were about 1.2 eV off. The work and the dipole are unchecked. About a fifth of the library was added after this comparison: most of its magnets, ordered alloys and semimetals, every crystal of over 24 atoms, and those with Pr, Nd or a noble gas.", "properties": {"valence offset": {"bar": "missed, with a mean error in a change of 0.92 eV, against a bar of 0.35 and 1.76 for predicting no change", "least_change_taken_as_resolved": "0.95 eV"}, "conduction offset": {"bar": "missed, with a mean error in a change of 0.70 eV, against a bar of 0.35 and 1.42 for predicting no change", "least_change_taken_as_resolved": "0.95 eV"}}}, "known_limit": "Our DFT code often warns that a k-mesh, which is shifted off Γ, lacks the crystal's symmetry. For 107 bulk crystals with that warning, the HSE06 gaps were within 0.1 eV of VASP's. Its effect on the slabs is untested.", "warnings": ["Nothing tests how far the two crystals would react in time, or whether this interface could be grown. Other faces, endings or oxygen contents can give very different values."], "caution": "Some of these results are doubtful; see the notes after them.", "substrate": {"formula": "BeS", "space_group": "F-43m", "lattice_lengths_A": [4.865, 4.865, 4.865], "face": "(111)B", "cells_in_the_ending": 4, "outer_planes_before_relaxing": "Be, S₄ at 2.1 Å, Be₄ at 2.8 Å", "on_the_relaxed_bare_face": "each element's outermost atom lies at a depth of 0.0 Å for Be and 0.4 Å for S", "hse06_gap_eV": 4.08, "r2scan_rvv10_gap_without_spin_orbit_coupling_eV": 3.53, "spin_orbit_coupling_included": false, "bare_ionisation_energy_eV": 6.94, "bare_electron_affinity_eV": 2.86}, "film": {"formula": "ZrSiO4", "space_group": "I4_1/amd", "lattice_lengths_A": [6.605, 6.605, 5.99], "face": "(100)", "cells_in_the_ending": 1, "outer_planes_before_relaxing": "O₂, Zr₂Si₂O₄ at 1.2 Å, O₂ at 2.4 Å", "on_the_relaxed_bare_face": "each element's outermost atom lies at a depth of 0.0 Å for O, 1.1 Å for Si and 1.2 Å for Zr", "note": "The lattice lengths are the unstrained crystal's, and the bare levels the strained film's.", "hse06_gap_eV": 6.49, "r2scan_rvv10_gap_without_spin_orbit_coupling_eV": 5.27, "spin_orbit_coupling_included": true, "bare_ionisation_energy_eV": 8.96, "bare_electron_affinity_eV": 2.47}, "fit": "2 cells of ZrSiO₄(100) on 8 of BeS(111)B, with [010] along [10-1], in 82.0 Å² and 272 atoms; the film is strained by +4.2% and −0.5% in the plane and −0.3% along its normal", "values": {"valence_offset_eV": -3.72, "conduction_offset_eV": -1.31, "work_of_separation_J_per_m2": 1.12, "shortest_distance_across_A": 1.55, "interface_dipole_eV": -1.71, "alignment": "staggered (type II), with the lower conduction edge in ZrSiO₄ and the higher valence edge in BeS"}, "standard_errors": {}, "definitions": {"valence_offset_eV": "The film's valence edge less the substrate's.", "conduction_offset_eV": "The film's conduction edge less the substrate's.", "work_of_separation_J_per_m2": "The energy to part the interface into two relaxed slabs, with the film still strained.", "shortest_distance_across_A": "The shortest distance between an atom of the substrate and one of the film.", "interface_dipole_eV": "How far joining raises the film's levels against the substrate's, from where a common vacuum level puts them."}, "search": ["the learned potential PET-MAD, with D3's dispersion, relaxed 32 placings of 2 pairs of endings, and has a work of separation of 1.22 J/m² for this one", "BeS(111)B is made neutral by a partly filled outer plane, and ends, before relaxing and in 4 cells of its face, in Be, S₄ at 2.1 Å, Be₄ at 2.8 Å", "ZrSiO₄ ends, before relaxing and in one cell of its face, in O₂, Zr₂Si₂O₄ at 1.2 Å, O₂ at 2.4 Å"], "other_endings": ["in the same DFT with BeS ending in S₃, Be₄ at 0.7 Å, S₄ at 2.8 Å, which ranks 0.85 J/m² behind: valence offset −4.20 eV, conduction offset −1.79 eV, dipole −3.21 eV and work of separation 0.72 J/m², with a bare ionisation energy of 7.97 eV for BeS and O–Be nearest across (its joined cell's furthest atom, of Be, moved 1.08 Å; less sure, for a field in a slab and states deep in a bare slab's gap)"], "bonding": "shortest distance across 1.55 Å (O–Be, the film's atom first); contacts within 1.17 times their covalent radii and 0.7 Å of both atoms' shortest: O–Be 4.9 per nm² at 1.55 Å, Zr–S 4.9 per nm² at 2.94–2.99 Å", "structure": {"cell_A": [[6.88, 0.0, 0.0], [0.0, 11.916, 0.0], [0.0, 0.0, 53.76]], "symbols": "Be Be Be S S S S Be Be Be Be S S S S Be Be Be Be S S S S Be Be Be Be S S S S Be Be Be Be S S S S Be Be Be Be S S S S Be Be Be Be S S S S Be Be Be Be S S S S Be Be Be Be S S S S Be Be Be Be S S S S Be Be Be Be S S S S Be Be Be Be S S S S Be Be Be Be S S S S Be Be Be Be S S S S Be Be Be Be S S S S Be Be Be Be S S S S Be O O Zr Zr Si Si O O O O O O O O Zr Zr Si Si O O O O O O O O Zr Zr Si Si O O O O O O O O Zr Zr Si Si O O O O O O O O Zr Zr Si Si O O O O O O O O Zr Zr Si Si O O O O O O O O Zr Zr Si Si O O O O O O O O Zr Zr Si Si O O O O O O O O Zr Zr Si Si O O O O O O O O Zr Zr Si Si O O O O O O O O Zr Zr Si Si O O O O O O O O Zr Zr Si Si O O O O O O", "substrate_atoms": 128, "positions_from_the_learned_potential_A": [[0.1, 3.92, 6.57], [1.72, 1.1, 6.57], [3.35, 3.92, 6.57], [3.5, 1.95, 6.66], [1.72, 5.04, 6.66], [6.82, 1.95, 6.66], [5.16, 4.97, 6.68], [1.72, 4.96, 8.76], [3.45, 1.98, 8.76], [5.16, 4.96, 8.85], [6.88, 1.98, 8.76], [5.16, 2.97, 9.49], [3.44, 5.96, 9.49], [1.72, 2.98, 9.5], [0.01, 5.96, 9.49], [0.0, -0.0, 11.59], [5.16, 2.98, 11.59], [3.44, -0.0, 11.59], [1.72, 2.98, 11.59], [0.0, 3.97, 12.3], [1.72, 0.99, 12.3], [3.44, 3.97, 12.3], [5.16, 0.99, 12.3], [1.72, 0.99, 14.4], [0.0, 3.97, 14.4], [5.16, 0.99, 14.4], [3.44, 3.97, 14.4], [1.72, 4.96, 15.1], [3.44, 1.99, 15.1], [5.16, 4.96, 15.1], [0.0, 1.99, 15.1], [3.44, 1.99, 17.21], [1.72, 4.96, 17.21], [0.0, 1.99, 17.21], [5.16, 4.96, 17.21], [0.0, -0.0, 17.91], [5.16, 2.98, 17.91], [3.44, -0.0, 17.91], [1.72, 2.98, 17.91], [5.16, 2.98, 20.02], [3.44, 5.96, 20.02], [1.72, 2.98, 20.02], [6.88, 5.96, 20.02], [1.72, 0.99, 20.72], [0.0, 3.97, 20.72], [5.16, 0.99, 20.72], [3.44, 3.97, 20.72], [6.87, 3.98, 22.87], [1.72, 0.98, 22.83], [3.45, 3.98, 22.87], [5.16, 1.0, 22.79], [3.46, 1.95, 23.48], [1.72, 5.02, 23.54], [6.86, 1.96, 23.46], [5.16, 4.99, 23.59], [1.72, 5.07, 25.69], [3.54, 1.94, 25.61], [5.16, 4.94, 25.78], [6.77, 1.94, 25.57], [5.16, 2.95, 26.29], [3.43, 5.94, 26.6], [1.72, 2.96, 25.89], [6.87, 6.01, 26.58], [1.72, 3.05, 27.78], [3.54, 9.88, 6.57], [5.16, 7.06, 6.57], [6.79, 9.88, 6.57], [0.06, 7.91, 6.66], [5.16, 11.0, 6.66], [3.38, 7.91, 6.66], [1.72, 10.92, 6.68], [5.16, 10.92, 8.76], [0.01, 7.94, 8.76], [1.72, 10.92, 8.85], [3.44, 7.94, 8.76], [1.72, 8.93, 9.49], [6.88, 0.0, 9.49], [5.16, 8.93, 9.5], [3.45, 11.92, 9.49], [3.44, 5.96, 11.59], [1.72, 8.94, 11.59], [0.0, 5.96, 11.59], [5.16, 8.94, 11.59], [3.44, 9.93, 12.3], [5.16, 6.95, 12.3], [6.88, 9.93, 12.3], [1.72, 6.95, 12.3], [5.16, 6.95, 14.4], [3.44, 9.93, 14.4], [1.72, 6.95, 14.4], [6.88, 9.93, 14.4], [5.16, 10.92, 15.1], [0.0, 7.94, 15.1], [1.72, 10.92, 15.1], [3.44, 7.94, 15.1], [6.88, 7.94, 17.21], [5.16, 10.92, 17.21], [3.44, 7.94, 17.21], [1.72, 10.92, 17.21], [3.44, 5.96, 17.91], [1.72, 8.94, 17.91], [0.0, 5.96, 17.91], [5.16, 8.94, 17.91], [1.72, 8.94, 20.02], [0.0, 11.92, 20.02], [5.16, 8.94, 20.02], [3.44, 11.92, 20.02], [5.16, 6.95, 20.72], [3.44, 9.93, 20.72], [1.72, 6.95, 20.72], [6.88, 9.93, 20.72], [3.43, 9.94, 22.87], [5.16, 6.94, 22.83], [0.01, 9.94, 22.87], [1.72, 6.95, 22.79], [0.02, 7.92, 23.46], [5.16, 10.98, 23.54], [3.42, 7.91, 23.48], [1.72, 10.95, 23.59], [5.16, 11.03, 25.69], [0.1, 7.9, 25.57], [1.72, 10.89, 25.78], [3.33, 7.89, 25.61], [1.71, 8.91, 26.29], [0.0, 0.05, 26.57], [5.16, 8.92, 25.89], [3.44, 11.9, 26.6], [5.16, 9.01, 27.78], [3.44, 11.51, 47.19], [6.88, 0.59, 47.19], [6.88, 8.22, 45.98], [3.44, 9.85, 45.98], [3.44, 6.79, 46.14], [6.88, 11.28, 46.14], [2.22, 7.91, 46.16], [1.21, 10.16, 46.15], [4.65, 7.91, 46.15], [5.66, 10.16, 46.15], [6.87, 0.36, 44.8], [3.44, 11.75, 44.8], [6.87, 8.69, 43.95], [3.44, 9.38, 43.95], [3.44, 11.28, 42.74], [6.88, 6.78, 42.74], [6.88, 9.8, 42.74], [3.44, 8.27, 42.74], [5.63, 10.84, 42.73], [4.68, 7.22, 42.73], [1.24, 10.84, 42.73], [2.19, 7.22, 42.73], [3.44, 9.36, 41.53], [6.88, 8.71, 41.53], [3.43, 11.69, 40.66], [0.0, 0.42, 40.66], [6.88, 8.29, 39.45], [3.43, 9.78, 39.45], [3.44, 6.82, 39.44], [6.87, 11.25, 39.44], [2.19, 7.87, 39.44], [1.24, 10.2, 39.44], [4.68, 7.88, 39.45], [5.63, 10.19, 39.45], [6.88, 0.42, 38.23], [3.44, 11.69, 38.23], [6.87, 8.71, 37.36], [3.44, 9.36, 37.36], [3.44, 11.26, 36.15], [6.87, 6.8, 36.15], [6.88, 9.8, 36.15], [3.43, 8.27, 36.15], [5.63, 10.85, 36.15], [4.68, 7.22, 36.15], [1.25, 10.85, 36.15], [2.19, 7.21, 36.15], [3.44, 9.36, 34.94], [6.88, 8.71, 34.94], [3.43, 11.69, 34.07], [0.0, 0.42, 34.07], [0.0, 8.28, 32.9], [3.43, 9.78, 32.9], [3.42, 6.82, 32.87], [0.01, 11.24, 32.87], [2.18, 7.87, 32.88], [1.26, 10.2, 32.88], [4.67, 7.87, 32.84], [5.64, 10.2, 32.84], [0.05, 0.42, 31.63], [3.49, 11.69, 31.63], [0.1, 8.71, 30.83], [3.34, 9.36, 30.82], [3.49, 11.27, 29.57], [6.83, 6.8, 29.58], [0.01, 9.81, 29.64], [3.43, 8.25, 29.63], [5.69, 10.93, 29.65], [4.63, 7.13, 29.64], [1.28, 10.81, 29.48], [2.15, 7.25, 29.48], [3.82, 9.36, 28.49], [6.5, 8.71, 28.51], [3.44, 5.56, 47.19], [6.88, 6.55, 47.19], [6.88, 2.26, 45.98], [3.44, 3.89, 45.98], [3.44, 0.83, 46.14], [6.88, 5.32, 46.14], [2.22, 1.95, 46.16], [1.21, 4.2, 46.15], [4.65, 1.95, 46.15], [5.66, 4.2, 46.15], [6.87, 6.32, 44.8], [3.44, 5.79, 44.8], [6.87, 2.73, 43.95], [3.44, 3.42, 43.95], [3.44, 5.32, 42.74], [6.88, 0.83, 42.74], [6.88, 3.84, 42.74], [3.44, 2.31, 42.74], [5.63, 4.89, 42.73], [4.68, 1.27, 42.73], [1.24, 4.89, 42.73], [2.19, 1.27, 42.73], [3.44, 3.4, 41.53], [6.88, 2.75, 41.53], [3.43, 5.73, 40.66], [0.0, 6.38, 40.66], [6.88, 2.33, 39.45], [3.43, 3.82, 39.45], [3.44, 0.86, 39.44], [6.87, 5.29, 39.44], [2.19, 1.92, 39.44], [1.24, 4.24, 39.44], [4.68, 1.92, 39.45], [5.63, 4.23, 39.45], [6.88, 6.38, 38.23], [3.44, 5.73, 38.23], [6.87, 2.75, 37.36], [3.44, 3.4, 37.36], [3.44, 5.31, 36.15], [6.87, 0.84, 36.15], [6.88, 3.84, 36.15], [3.43, 2.31, 36.15], [5.63, 4.9, 36.15], [4.68, 1.26, 36.15], [1.25, 4.9, 36.15], [2.19, 1.25, 36.15], [3.44, 3.4, 34.94], [6.88, 2.75, 34.94], [3.43, 5.73, 34.07], [0.0, 6.38, 34.07], [6.87, 2.32, 32.9], [3.44, 3.83, 32.9], [3.45, 0.87, 32.87], [6.86, 5.29, 32.87], [2.2, 1.92, 32.84], [1.23, 4.24, 32.84], [4.7, 1.91, 32.88], [5.62, 4.25, 32.88], [6.83, 6.37, 31.63], [3.39, 5.74, 31.63], [6.78, 2.75, 30.83], [3.53, 3.4, 30.82], [3.39, 5.31, 29.57], [0.04, 0.84, 29.58], [6.87, 3.85, 29.64], [3.45, 2.3, 29.63], [5.6, 4.86, 29.48], [4.72, 1.29, 29.48], [1.19, 4.97, 29.66], [2.25, 1.18, 29.64], [3.06, 3.4, 28.49], [0.38, 2.75, 28.51]], "relaxed_positions_A": [[0.1, 3.92, 6.57], [1.72, 1.1, 6.57], [3.35, 3.92, 6.57], [3.5, 1.95, 6.66], [1.72, 5.04, 6.66], [6.82, 1.95, 6.66], [5.16, 4.97, 6.68], [1.72, 4.96, 8.76], [3.45, 1.98, 8.76], [5.16, 4.96, 8.85], [6.88, 1.98, 8.76], [5.16, 2.97, 9.49], [3.44, 5.96, 9.49], [1.72, 2.98, 9.5], [0.01, 5.96, 9.49], [0.0, 0.0, 11.59], [5.16, 2.98, 11.59], [3.44, 0.0, 11.59], [1.72, 2.98, 11.59], [0.0, 3.97, 12.3], [1.72, 0.99, 12.3], [3.44, 3.97, 12.3], [5.16, 0.99, 12.3], [1.72, 0.99, 14.4], [0.0, 3.97, 14.4], [5.16, 0.99, 14.4], [3.44, 3.97, 14.4], [1.72, 4.96, 15.1], [3.44, 1.99, 15.1], [5.16, 4.96, 15.1], [0.0, 1.99, 15.1], [3.44, 1.99, 17.21], [1.72, 4.96, 17.21], [0.0, 1.99, 17.21], [5.16, 4.96, 17.21], [0.0, 0.0, 17.91], [5.16, 2.98, 17.91], [3.44, 0.0, 17.91], [1.72, 2.98, 17.91], [5.16, 2.98, 20.02], [3.44, 5.96, 20.02], [1.72, 2.98, 20.02], [6.88, 5.96, 20.02], [1.72, 0.99, 20.72], [0.0, 3.97, 20.72], [5.16, 0.99, 20.72], [3.44, 3.97, 20.72], [6.86, 3.99, 22.85], [1.72, 0.98, 22.82], [3.45, 3.99, 22.86], [5.16, 1.0, 22.78], [3.46, 1.95, 23.49], [1.72, 5.02, 23.55], [6.86, 1.96, 23.47], [5.16, 4.99, 23.61], [1.72, 5.08, 25.69], [3.55, 1.96, 25.59], [5.15, 4.93, 25.79], [6.77, 1.96, 25.56], [5.17, 2.96, 26.34], [3.44, 5.93, 26.63], [1.72, 2.97, 25.87], [6.87, 6.02, 26.61], [1.72, 3.04, 27.76], [3.54, 9.88, 6.57], [5.16, 7.06, 6.57], [6.79, 9.88, 6.57], [0.06, 7.91, 6.66], [5.16, 11.0, 6.66], [3.38, 7.91, 6.66], [1.72, 10.92, 6.68], [5.16, 10.92, 8.76], [0.01, 7.94, 8.76], [1.72, 10.92, 8.85], [3.44, 7.94, 8.76], [1.72, 8.93, 9.49], [6.88, 0.0, 9.49], [5.16, 8.93, 9.5], [3.45, 11.92, 9.49], [3.44, 5.96, 11.59], [1.72, 8.94, 11.59], [0.0, 5.96, 11.59], [5.16, 8.94, 11.59], [3.44, 9.93, 12.3], [5.16, 6.95, 12.3], [6.88, 9.93, 12.3], [1.72, 6.95, 12.3], [5.16, 6.95, 14.4], [3.44, 9.93, 14.4], [1.72, 6.95, 14.4], [6.88, 9.93, 14.4], [5.16, 10.92, 15.1], [0.0, 7.94, 15.1], [1.72, 10.92, 15.1], [3.44, 7.94, 15.1], [6.88, 7.94, 17.21], [5.16, 10.92, 17.21], [3.44, 7.94, 17.21], [1.72, 10.92, 17.21], [3.44, 5.96, 17.91], [1.72, 8.94, 17.91], [0.0, 5.96, 17.91], [5.16, 8.94, 17.91], [1.72, 8.94, 20.02], [0.0, 11.92, 20.02], [5.16, 8.94, 20.02], [3.44, 11.92, 20.02], [5.16, 6.95, 20.72], [3.44, 9.93, 20.72], [1.72, 6.95, 20.72], [6.88, 9.93, 20.72], [3.43, 9.94, 22.86], [5.16, 6.94, 22.82], [0.01, 9.95, 22.85], [1.72, 6.95, 22.78], [0.02, 7.92, 23.47], [5.16, 10.98, 23.55], [3.42, 7.91, 23.49], [1.72, 10.95, 23.61], [5.16, 11.03, 25.69], [0.11, 7.92, 25.56], [1.72, 10.89, 25.79], [3.32, 7.92, 25.59], [1.71, 8.92, 26.34], [0.0, 0.06, 26.61], [5.16, 8.92, 25.87], [3.44, 11.89, 26.63], [5.16, 9.0, 27.76], [3.44, 11.5, 47.15], [6.88, 0.57, 47.15], [6.88, 8.2, 45.95], [3.44, 9.83, 45.95], [3.44, 6.77, 46.1], [6.88, 11.26, 46.1], [2.22, 7.89, 46.12], [1.22, 10.14, 46.12], [4.66, 7.89, 46.12], [5.66, 10.14, 46.12], [6.87, 0.35, 44.76], [3.44, 11.73, 44.76], [6.88, 8.67, 43.91], [3.44, 9.37, 43.91], [3.44, 11.27, 42.71], [6.88, 6.77, 42.7], [6.88, 9.78, 42.7], [3.44, 8.26, 42.7], [5.63, 10.83, 42.7], [4.69, 7.21, 42.7], [1.25, 10.83, 42.7], [2.19, 7.21, 42.7], [3.44, 9.34, 41.49], [6.88, 8.69, 41.49], [3.43, 11.67, 40.62], [0.0, 0.41, 40.62], [6.88, 8.27, 39.41], [3.44, 9.76, 39.41], [3.44, 6.81, 39.41], [6.88, 11.23, 39.41], [2.2, 7.86, 39.41], [1.24, 10.18, 39.41], [4.69, 7.86, 39.41], [5.63, 10.18, 39.41], [6.88, 0.41, 38.2], [3.44, 11.67, 38.2], [6.87, 8.69, 37.33], [3.44, 9.34, 37.33], [3.44, 11.25, 36.12], [6.88, 6.79, 36.12], [6.88, 9.79, 36.12], [3.44, 8.25, 36.12], [5.64, 10.84, 36.12], [4.68, 7.2, 36.12], [1.25, 10.84, 36.12], [2.19, 7.2, 36.12], [3.44, 9.34, 34.91], [6.88, 8.69, 34.91], [3.43, 11.67, 34.04], [0.0, 0.41, 34.04], [0.0, 8.26, 32.84], [3.43, 9.77, 32.84], [3.42, 6.81, 32.82], [0.02, 11.23, 32.82], [2.18, 7.85, 32.85], [1.26, 10.19, 32.85], [4.67, 7.86, 32.82], [5.65, 10.18, 32.82], [0.05, 0.41, 31.6], [3.49, 11.67, 31.6], [0.11, 8.7, 30.8], [3.33, 9.33, 30.79], [3.49, 11.25, 29.5], [6.83, 6.78, 29.51], [0.02, 9.8, 29.6], [3.42, 8.24, 29.59], [5.69, 10.91, 29.63], [4.62, 7.12, 29.61], [1.29, 10.8, 29.45], [2.15, 7.23, 29.46], [3.82, 9.35, 28.47], [6.49, 8.69, 28.48], [3.44, 5.54, 47.15], [6.88, 6.53, 47.15], [6.88, 2.24, 45.95], [3.44, 3.87, 45.95], [3.44, 0.81, 46.1], [6.88, 5.3, 46.1], [2.22, 1.93, 46.12], [1.22, 4.19, 46.12], [4.66, 1.93, 46.12], [5.66, 4.19, 46.12], [6.87, 6.3, 44.76], [3.44, 5.77, 44.76], [6.88, 2.71, 43.91], [3.44, 3.41, 43.91], [3.44, 5.31, 42.71], [6.88, 0.81, 42.7], [6.88, 3.82, 42.7], [3.44, 2.3, 42.7], [5.63, 4.87, 42.7], [4.69, 1.25, 42.7], [1.25, 4.87, 42.7], [2.19, 1.25, 42.7], [3.44, 3.39, 41.49], [6.88, 2.73, 41.49], [3.43, 5.71, 40.62], [0.0, 6.36, 40.62], [6.88, 2.31, 39.41], [3.44, 3.81, 39.41], [3.44, 0.85, 39.41], [6.88, 5.27, 39.41], [2.2, 1.9, 39.41], [1.24, 4.22, 39.41], [4.69, 1.9, 39.41], [5.63, 4.22, 39.41], [6.88, 6.37, 38.2], [3.44, 5.71, 38.2], [6.87, 2.74, 37.33], [3.44, 3.39, 37.33], [3.44, 5.29, 36.12], [6.88, 0.83, 36.12], [6.88, 3.83, 36.12], [3.44, 2.29, 36.12], [5.64, 4.88, 36.12], [4.68, 1.24, 36.12], [1.25, 4.88, 36.12], [2.19, 1.24, 36.12], [3.44, 3.39, 34.91], [6.88, 2.73, 34.91], [3.43, 5.71, 34.04], [0.0, 6.36, 34.04], [6.88, 2.3, 32.84], [3.44, 3.82, 32.84], [3.45, 0.85, 32.82], [6.86, 5.27, 32.82], [2.21, 1.9, 32.81], [1.23, 4.22, 32.81], [4.7, 1.89, 32.85], [5.61, 4.23, 32.86], [6.82, 6.36, 31.6], [3.39, 5.71, 31.6], [6.77, 2.74, 30.8], [3.55, 3.37, 30.79], [3.38, 5.29, 29.5], [0.05, 0.82, 29.51], [6.86, 3.84, 29.6], [3.46, 2.28, 29.59], [5.59, 4.84, 29.45], [4.73, 1.27, 29.46], [1.19, 4.95, 29.63], [2.25, 1.16, 29.61], [3.06, 3.39, 28.47], [0.39, 2.73, 28.48]], "largest_force_eV_per_A": 0.07}, "notes_on_the_results": {"warnings": ["BeS's bare levels, and so the dipole, are those of its partly filled plane, and may be far from a real surface's. So may the line-up, where the crystals hardly bond.", "In the slab of ZrSiO₄, the elements' potentials have shifted from the bulk's by amounts that differ by 0.25 eV, and their mean places its edges.", "Alone, the slab of BeS has rearranged, moving an atom of Be by 2.6 Å. Its bare levels are that slab's, and the work is measured against it."]}, "run_times": ["structure search with the learned potential PET-MAD and D3 (272 atoms): 752 s on 16 vCPUs (AMD EPYC).", "r²SCAN+rVV10 potentials and edges of a bulk crystal in our DFT code, 2 runs (2 to 12 atoms): 4 to 5 s each on 16 vCPUs (AMD EPYC).", "HSE06 band edges of a bulk crystal in our DFT code, 2 runs (2 to 12 atoms): 6 to 9 s each on 16 vCPUs (AMD EPYC).", "r²SCAN+rVV10 relaxation of a slab in our DFT code, 5 runs (128 to 272 atoms): 61 to 735 s each on 16 vCPUs (AMD EPYC, Intel Xeon).", "r²SCAN+rVV10 single point of a slab in our DFT code, 5 runs (128 to 272 atoms): 40 to 337 s each on 16 vCPUs (AMD EPYC, Intel Xeon)."]}